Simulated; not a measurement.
{"formula": "LaPdSi2", "space_group": "Cmcm", "property": "plasma frequency and Fermi velocity", "method": {"name": "r²SCAN", "program": "The DFT code and BoltzTraP2 26.3.1", "known_error": "In our tests on 28 metals, its plasma frequencies missed the measured ones by 13% in the median and were mostly too high, most of all in the magnets Fe and FeSn, at 1.7 and 2.6 times the measured."}, "notes": ["BoltzTraP2 interpolated the bands from 1519 irreducible k-points. The sums over the Fermi surface are at 300 K, without spin–orbit coupling. The plasma frequency is Drude's, unscreened. All electrons are taken to have one mean free path λ, which isn't calculated. Correlations that make electrons heavier are left out."], "structure": {"cell": {"a": 4.345, "b": 17.102, "c": 4.242}, "sites": [["La", "4c", 0, 0.1056, 0.25], ["Pd", "4c", 0, 0.3199, 0.25], ["Si", "4c", 0, 0.464, 0.25], ["Si", "4c", 0, 0.7505, 0.25]], "relaxed_in": "r²SCAN", "starting_structure": "a guess, made by putting other elements into a known structure and scaling its cell"}, "values": {"plasma_frequency_eV": 4.42, "rms_fermi_velocity_1e5_m_per_s": 6.3, "resistivity_times_mean_free_path_1e-16_ohm_m2": 17.0, "lowest_plasma_frequency_eV": 3.42, "highest_plasma_frequency_eV": 4.91, "resistivity_times_mean_free_path_along_best_axis_1e-16_ohm_m2": 14.3, "resistivity_times_mean_free_path_along_worst_axis_1e-16_ohm_m2": 26.1}, "ground_state": {"method": "r²SCAN", "program": "dft", "energy_above_hull_meV_per_atom": 17, "magnetic_order": "none"}, "notes_on_the_results": {"notes": ["The plasma frequency is 4.91 eV along a, 4.78 along c and 3.42 along b, with a root mean square of 4.42. On their own k-mesh, these sums have 0.37 states per eV and atom at the Fermi level.", "The resistivity times λ is 14.3 × 10⁻¹⁶ Ω m² along a, 14.7 along c and 26.1 along b, with a harmonic mean of 17.0.", "The remaining notes are on the crystal's structure and ground state.", "The crystal's relaxation began in space group P2_1/m with 8 atoms in the primitive cell, and ended within 0.03 Å of the higher symmetry of space group Cmcm."]}, "run_times": {"this_property": ["r²SCAN single point with band energies (8 atoms, 270 k-points, bands at 88 k-points): 9 s on 4 vCPUs (AMD EPYC).", "r²SCAN single point with band energies, 6 runs (8 atoms, 270 k-points): from 5 s (bands at 224 k-points) to 33 s (bands at 1,519 k-points) on 16 vCPUs, summing to 78 s.", "BoltzTraP2, band interpolation and Boltzmann transport, 4 runs (8 atoms, 5 bands): from 4 s (88 irreducible k-points) to 12 s (1,519 irreducible k-points) on 4 vCPUs (AMD EPYC), summing to 26 s.", "Together these used 23 vCPU-minutes."]}}